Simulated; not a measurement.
{"material": "amorphous Si₈₅Al₁₅ oxynitride with 30% N", "family": "silicate, aluminate and oxynitride glasses", "design": {"Al": 15, "Mg": 0, "Sr": 0, "La": 0, "Y": 0, "Sc": 0, "Ta": 0, "Ti": 0, "nitrogen": 30}, "nominal_atomic_percent": {"Si": 31.79, "Al": 5.61, "O": 43.82, "N": 18.78}, "method": "One small cell of this glass, which a learned potential quenched from the melt. r²SCAN in the DFT code relaxed the atoms without spin, in a cell whose volume the potential had set, and HSE06 was run on the result. A gap lies between a cell's highest filled and lowest empty levels at Γ, so tail and defect states count. The formation energy is from the elements' crystals and O₂ and N₂ molecules, with no correction. The quench is many orders of magnitude faster than any real melt's, and the glass has no hydrogen or pores, so a deposited film may be denser or lighter. This composition may crystallise, unmix or lose nitrogen when it is really melted.", "check_against_measurements": "None of these values has been checked against measurements.", "atoms_in_the_cell": {"Al": 5, "N": 15, "O": 35, "Si": 25}, "shows_crystalline_order": false, "formation_energy_ev_per_atom": -2.309, "r2scan_gap_ev": 4.219, "hse06_gap_ev": 5.187, "relaxation": {"converged": true, "steps": 7, "energy_change_ev": -0.108, "largest_force_left_ev_per_angstrom": 0.037}, "structure_from_the_learned_potential": {"cubic_cell_side_angstrom": 10.087, "positions_angstrom": {"Al": [[9.222, 0.898, 0.13], [8.013, 9.469, 5.405], [2.34, 5.09, 1.615], [8.317, 6.313, 5.409], [5.656, 8.516, 1.014]], "N": [[8.075, 1.115, 8.798], [7.38, 7.883, 4.607], [3.268, 1.85, 0.832], [4.285, 7.571, 0.308], [1.413, 3.662, 2.233], [2.076, 9.406, 4.967], [3.88, 0.989, 6.243], [5.323, 0.18, 1.42], [9.473, 9.125, 9.432], [9.507, 9.21, 4.24], [9.541, 5.523, 6.625], [7.015, 5.33, 6.335], [3.752, 2.83, 8.261], [7.855, 3.993, 8.806], [8.954, 3.0, 3.798]], "O": [[6.68, 4.559, 3.864], [1.817, 0.231, 8.253], [1.973, 6.76, 1.688], [5.937, 2.207, 9.967], [1.069, 1.494, 3.616], [8.723, 6.352, 9.946], [5.895, 7.661, 2.503], [0.541, 1.78, 0.358], [1.915, 4.585, 7.32], [7.141, 8.581, 9.816], [3.719, 0.951, 3.468], [2.747, 9.339, 1.665], [8.497, 2.994, 6.57], [1.741, 8.055, 9.618], [6.101, 2.257, 7.367], [7.453, 1.004, 5.103], [8.004, 0.825, 1.344], [7.771, 9.026, 7.095], [1.841, 6.571, 5.635], [8.044, 4.325, 1.496], [4.769, 3.74, 5.693], [9.964, 1.128, 5.739], [3.941, 5.449, 8.827], [3.29, 8.527, 7.057], [1.997, 4.048, 9.94], [1.128, 4.043, 4.899], [0.677, 8.302, 7.138], [6.251, 5.737, 0.092], [5.074, 6.322, 4.752], [4.049, 4.998, 1.338], [4.812, 8.94, 4.636], [8.728, 8.087, 1.86], [4.369, 0.318, 8.827], [6.464, 2.505, 2.499], [9.263, 6.393, 3.889]], "Si": [[2.884, 4.27, 8.539], [3.336, 10.086, 7.592], [7.71, 5.054, 0.068], [8.813, 7.889, 3.479], [2.714, 7.924, 0.832], [7.594, 3.621, 2.914], [1.967, 8.11, 6.117], [4.611, 2.489, 6.756], [3.725, 0.545, 1.898], [0.65, 0.219, 4.563], [8.263, 4.503, 7.142], [5.724, 7.685, 4.093], [1.035, 5.184, 6.084], [1.737, 2.689, 0.87], [6.504, 1.356, 1.396], [5.823, 4.936, 5.218], [7.934, 9.56, 8.557], [4.278, 1.803, 9.532], [0.934, 8.966, 8.593], [8.622, 7.887, 0.29], [8.661, 2.058, 5.268], [4.643, 5.925, 0.156], [0.636, 3.112, 3.632], [7.091, 2.447, 8.616], [3.677, 0.027, 4.798]]}}, "structure_relaxed_by_dft": {"cubic_cell_side_angstrom": 10.087, "positions_angstrom": {"Al": [[9.235, 0.905, 0.14], [7.975, 9.459, 5.403], [2.326, 5.145, 1.727], [8.332, 6.306, 5.4], [5.647, 8.503, 1.011]], "N": [[8.107, 1.112, 8.781], [7.385, 7.867, 4.6], [3.284, 1.861, 0.824], [4.264, 7.568, 0.331], [1.388, 3.678, 2.214], [2.069, 9.423, 4.982], [3.899, 0.979, 6.237], [5.326, 0.17, 1.442], [9.476, 9.121, 9.426], [9.495, 9.241, 4.262], [9.552, 5.51, 6.6], [7.018, 5.349, 6.328], [3.788, 2.835, 8.252], [7.83, 4.007, 8.796], [8.948, 2.996, 3.81]], "O": [[6.68, 4.556, 3.861], [1.827, 0.217, 8.246], [1.958, 6.811, 1.748], [5.97, 2.18, 9.954], [1.07, 1.499, 3.586], [8.7, 6.346, 9.957], [5.918, 7.652, 2.49], [0.58, 1.727, 0.41], [1.942, 4.562, 7.271], [7.156, 8.584, 9.847], [3.708, 0.971, 3.469], [2.743, 9.371, 1.659], [8.451, 2.996, 6.58], [1.732, 8.047, 9.638], [6.107, 2.216, 7.358], [7.446, 1.008, 5.129], [8.021, 0.838, 1.353], [7.745, 8.992, 7.104], [1.844, 6.578, 5.608], [8.022, 4.323, 1.497], [4.783, 3.732, 5.694], [9.989, 1.184, 5.731], [3.896, 5.455, 8.834], [3.285, 8.521, 7.064], [1.96, 4.004, 9.88], [1.138, 4.054, 4.865], [0.685, 8.282, 7.151], [6.213, 5.716, 0.102], [5.068, 6.316, 4.727], [3.996, 4.999, 1.334], [4.792, 8.931, 4.585], [8.766, 8.085, 1.878], [4.373, 0.319, 8.816], [6.456, 2.497, 2.505], [9.324, 6.413, 3.916]], "Si": [[2.871, 4.253, 8.519], [3.339, 10.085, 7.582], [7.678, 5.053, 0.077], [8.839, 7.895, 3.506], [2.703, 7.942, 0.858], [7.586, 3.611, 2.921], [1.966, 8.108, 6.116], [4.626, 2.484, 6.744], [3.725, 0.564, 1.899], [0.647, 0.246, 4.569], [8.265, 4.52, 7.134], [5.734, 7.677, 4.08], [1.045, 5.184, 6.061], [1.749, 2.714, 0.847], [6.511, 1.343, 1.408], [5.826, 4.944, 5.215], [7.952, 9.554, 8.55], [4.295, 1.805, 9.529], [0.949, 8.956, 8.598], [8.631, 7.89, 0.312], [8.655, 2.056, 5.282], [4.603, 5.92, 0.154], [0.622, 3.11, 3.62], [7.119, 2.442, 8.579], [3.676, 0.024, 4.785]]}}, "run_times": ["a learned potential's quench at 7 K/ps in LAMMPS, 4 melts to a run, 4 runs (396 to 401 atoms): 4,675 to 6,516 s each on 4 vCPUs (AMD EPYC).", "a learned potential's quench of 6 small cells in LAMMPS (80 atoms): 333 s on 4 vCPUs (AMD EPYC).", "r²SCAN relaxation, 6 runs (78 to 83 atoms): 15 to 70 s each on 16 vCPUs (AMD EPYC, Intel Xeon).", "r²SCAN single point, 6 runs (78 to 83 atoms): 7 to 10 s each on 16 vCPUs (AMD EPYC).", "HSE06 single point, 6 runs (78 to 83 atoms): 11 to 20 s each on 16 vCPUs (AMD EPYC)."]}